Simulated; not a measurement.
{"series": "Adsorption of compounds of Hf on hydroxylated monoclinic HfO₂(-111), with 2.3 terminal OH and 2.3 bridging OH per nm²", "what_changes": "the ligands", "about": "These values are gathered from the members' own records, and the series may have further members that aren't given here. A pair of members is compared in the methods that have both. The methods disagree on it if two put it in opposite orders, each by more than any stated margin, and it's otherwise too close to tell if one is within that margin. Signs are counted likewise. A percentage is null where the mean size is within the margin. Agreement between methods doesn't show that they're right.", "quantities": [{"quantity": "adsorption energy, in eV", "methods_and_checks": ["Plane-wave PAW DFT, with one adsorbate in a periodic slab's cell. A learned potential proposed the poses, r²SCAN+rVV10 relaxed the best, and the other functionals took its lowest structure, which they relaxed again on metals and left as it was elsewhere, so another form may be lower in them. Each value is for the lowest structure found in which the adsorbate stays whole, counted from the clean slab and the free adsorbate, and is negative for binding. A member that reacted in every start, or in effect in its lowest structure, is missing. Reactions weren't searched for and no barrier was calculated, so a member with no remark on a lower product may be only metastable too. Members can also differ in their cell, as each one's coverage shows, and unlike surfaces in their slab's thickness and in how fully they're ended."], "members": [{"member": "HfF4", "note": "0.8 per nm²; Hf bonded to the surface's O at 2.17 Å; its class is unchecked against measurements", "r²SCAN+rVV10": -3.6, "rev-vdW-DF2": -2.94, "RPBE-D3": -2.44, "HSE06-D3": -3.56, "ωB97M-V": -3.6}, {"member": "HfCl4", "note": "0.8 per nm²; Hf bonded to the surface's O at 2.01 Å, hydrogen-bonded, with 1 Hf–Cl bond much stretched, with 1 Hf–O bond of the slab opened; the search also met a lower product of a reaction, at -3.20 eV in r²SCAN+rVV10; its class is unchecked against measurements; its own record has a doubt", "r²SCAN+rVV10": -3.18, "rev-vdW-DF2": -2.65, "RPBE-D3": -2.37, "HSE06-D3": -3.42, "ωB97M-V": -3.36}, {"member": "HfBr4", "note": "0.8 per nm²; Hf bonded to the surface's O at 1.97 Å, with 1 O–H bond of the slab opened; the search also met a lower product of a reaction, at -3.33 eV in r²SCAN+rVV10; its class is unchecked against measurements", "r²SCAN+rVV10": -3.01, "rev-vdW-DF2": -2.43, "RPBE-D3": -2.1, "HSE06-D3": -3.39, "ωB97M-V": -3.24}, {"member": "HfI4", "note": "0.8 per nm²; Hf bonded to the surface's O at 1.89 Å, with 1 O–H bond of the slab opened; the search also met a lower product of a reaction, at -3.35 eV in r²SCAN+rVV10; its class is unchecked against measurements", "r²SCAN+rVV10": -2.92, "rev-vdW-DF2": -2.39, "RPBE-D3": -2.38, "HSE06-D3": -3.54, "ωB97M-V": -3.24}, {"member": "Hf(OMe)4", "note": "0.8 per nm²; Hf bonded to the surface's O at 2.06 Å, hydrogen-bonded, with 1 Hf–O bond of the slab opened; counted from the monomer, though its vapour can be largely dimers; its class is unchecked against measurements", "r²SCAN+rVV10": -4.29, "rev-vdW-DF2": -3.62, "RPBE-D3": -3.28, "HSE06-D3": -4.24, "ωB97M-V": -4.38}, {"member": "HfCp2Cl2", "note": "0.8 per nm²; Hf bonded to the surface's O at 2.10 Å, hydrogen-bonded; its class is unchecked against measurements", "r²SCAN+rVV10": -1.62, "rev-vdW-DF2": -1.32, "RPBE-D3": -1.3, "HSE06-D3": -1.96, "ωB97M-V": -1.77}, {"member": "HfCp2Me2", "note": "0.8 per nm²; C bonded to the surface's Hf at 2.78 Å; its class is unchecked against measurements", "r²SCAN+rVV10": -1.22, "rev-vdW-DF2": -0.92, "RPBE-D3": -1.03, "HSE06-D3": -1.38, "ωB97M-V": -1.3}, {"member": "Hf(MeCp)2Me(OMe)", "note": "0.8 per nm²; O bonded to the surface's Hf at 2.17 Å; its class is unchecked against measurements", "r²SCAN+rVV10": -1.76, "rev-vdW-DF2": -1.27, "RPBE-D3": -1.39, "HSE06-D3": -1.91, "ωB97M-V": -1.96}, {"member": "Hf(NMe2)4", "note": "0.8 per nm²; Hf bonded to the surface's O at 2.14 Å, hydrogen-bonded; the search also met a lower product of a reaction, at -4.08 eV in r²SCAN+rVV10; its class is unchecked against measurements", "r²SCAN+rVV10": -3.12, "rev-vdW-DF2": -2.4, "RPBE-D3": -2.38, "HSE06-D3": -3.15, "ωB97M-V": -3.34}, {"member": "HfCp(NMe2)3", "note": "0.8 per nm²; N bonded to the surface's Hf at 2.44 Å, hydrogen-bonded; its class is unchecked against measurements", "r²SCAN+rVV10": -1.49, "rev-vdW-DF2": -1.06, "RPBE-D3": -1.24, "HSE06-D3": -1.64, "ωB97M-V": -1.64}, {"member": "Hf(OiPr)4", "note": "0.6 per nm²; O bonded to the surface's Hf at 2.14 Å; counted from the monomer, though its vapour can be largely dimers; its class is unchecked against measurements", "r²SCAN+rVV10": -4.26, "rev-vdW-DF2": -3.46, "RPBE-D3": -3.23, "HSE06-D3": -4.29, "ωB97M-V": -4.49}, {"member": "Hf(NEtMe)4", "note": "0.8 per nm²; Hf bonded to the surface's O at 2.15 Å, hydrogen-bonded; its class is unchecked against measurements", "r²SCAN+rVV10": -2.51, "rev-vdW-DF2": -1.77, "RPBE-D3": -1.8, "HSE06-D3": -2.58, "ωB97M-V": -2.8}, {"member": "Hf(OtBu)4", "note": "0.6 per nm²; O bonded to the surface's Hf at 2.17 Å; its class is unchecked against measurements", "r²SCAN+rVV10": -3.16, "rev-vdW-DF2": -2.24, "RPBE-D3": -2.07, "HSE06-D3": -3.15, "ωB97M-V": -3.48}, {"member": "Hf(NEt2)4", "note": "0.6 per nm²; Hf bonded to the surface's O at 2.31 Å, hydrogen-bonded; the search also met a lower product of a reaction, at -2.30 eV in r²SCAN+rVV10; its class is unchecked against measurements", "r²SCAN+rVV10": -1.74, "rev-vdW-DF2": -1.23, "RPBE-D3": -1.41, "HSE06-D3": -1.92, "ωB97M-V": -1.8}], "agreement": {"margin": 0.05, "all methods": {"on_each_member's_sign": {"agree": 14, "disagree": 0}, "on_each_pair's_order": {"agree": 76, "disagree": 10, "too_close_to_tell": 5}}, "rev-vdW-DF2 against r²SCAN+rVV10": {"on_each_member's_sign": {"agree": 14, "disagree": 0}, "on_each_pair's_order": {"agree": 80, "disagree": 3, "too_close_to_tell": 8}, "mean_difference": 0.584, "mean_absolute_difference_as_percent_of_the_mean_size": 21.6, "mean_absolute_difference_in_changes_between_members_as_percent_of_their_mean_size": 17.9}, "RPBE-D3 against r²SCAN+rVV10": {"on_each_member's_sign": {"agree": 14, "disagree": 0}, "on_each_pair's_order": {"agree": 81, "disagree": 2, "too_close_to_tell": 8}, "mean_difference": 0.676, "mean_absolute_difference_as_percent_of_the_mean_size": 25.0, "mean_absolute_difference_in_changes_between_members_as_percent_of_their_mean_size": 34.1}, "HSE06-D3 against r²SCAN+rVV10": {"on_each_member's_sign": {"agree": 14, "disagree": 0}, "on_each_pair's_order": {"agree": 77, "disagree": 6, "too_close_to_tell": 8}, "mean_difference": -0.161, "mean_absolute_difference_as_percent_of_the_mean_size": 6.5, "mean_absolute_difference_in_changes_between_members_as_percent_of_their_mean_size": 17.7}, "ωB97M-V against r²SCAN+rVV10": {"on_each_member's_sign": {"agree": 14, "disagree": 0}, "on_each_pair's_order": {"agree": 84, "disagree": 0, "too_close_to_tell": 7}, "mean_difference": -0.18, "mean_absolute_difference_as_percent_of_the_mean_size": 6.7, "mean_absolute_difference_in_changes_between_members_as_percent_of_their_mean_size": 9.8}}}]}